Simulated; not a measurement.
{"property": "how strain changes a point defect's energies", "host": "α-Al2O3", "formula": "Al2O3", "defect": "C on a site of Al paired with Hf on a site of Al", "symbol": "C_Al–Hf_Al", "method": "Plane-wave PAW DFT, in a supercell of 190 sites with one k-point away from Γ, Gaussian smearing of 0.01 eV and no symmetry, at 0 K and without vibrations, dispersion or spin–orbit coupling. Each charge starts from its own lowest site, structure and spin, which a search of many sites, rebonded shapes and random moves had found in r²SCAN and HSE06, without strain and with an older build. HSE06 relaxed the atoms to 0.005 eV/Å without strain, and to 0.01 at each strain of the series. DD-r²SCAN and r²SCAN each moved the atoms again, without strain. Each method has its own lattice and elastic constants, and its cutoff's middle is 510 eV in HSE06, 570 eV in DD-r²SCAN and 570 eV in r²SCAN. DD-r²SCAN is a dielectric-dependent global hybrid on r²SCAN, whose 32.2% of exact exchange is the inverse of r²SCAN's optical permittivity. G₀W₀ gives only the slope of the host's gap, on r²SCAN's orbitals and lattice and among 4×4×4 k-points. Each relaxed cell was searched for lower electronic states. A strained one starts from the unstrained structure and magnetic order, so another form may come lower under strain. Dipoles come from the stress less the perfect supercell's, averaged over the defect's own symmetry. Charged formation energies have Kumagai and Oba's correction, with r²SCAN's static permittivity and its slope in the strain. Their dipoles take the band edge's own slope, in place of the program's estimated offset.", "known_error": "Against measurements, and as a share of their mean size, HSE06 missed the volumes of 12 dopants in Si, Ge, GaAs and diamond by 20% on average, the pressure shifts of 16 levels in Si, Ge, GaAs and InP by 19%, and the traceless dipoles of 6 defects in Si and diamond by 26%, with every clear sign right. Most of those levels' shifts are largely the band's own. No other host was checked, and so no oxide or nitride.", "definitions": "Strain and stress are positive in tension. The conventional cell's a lies along x and its b in the plane of x and y, and tensors are listed as xx, yy, zz, yz, xz and xy. The elastic dipole is minus the formation energy's slope in the strain, with the atoms' chemical potentials fixed. The relaxation volume is that energy's slope in the pressure, where 1 Å³ is 6.24 meV/GPa. It's the crystal's change of volume at a fixed number of sites. An atom's listed neighbours are only its nearest, and may leave out bonds that are over about a tenth longer. A charged defect's values depend on where its electrons go, and have the Fermi level tied to the valence band's top unless they name the conduction band. Where a strain splits either edge, dipoles and slopes take its mean, while the series takes the highest valence state and the lowest conduction one. Under biaxial strain the crystal is a film on the named plane with a free face, and under uniaxial stress a bar along the named direction with free sides, both by linear elasticity. The values hold only for the printed form and its copies under the host's symmetry. Any form on an unlike site or along an unlike bond wasn't strained, though it can lie close in energy and have slopes of the other sign.", "notes": ["By the search it can also take the charge -4, -3, -2 and 0, at which it wasn't strained."], "host_crystal": {"space_group": "R-3c", "a_b_c_Å": {"HSE06": [4.753, 4.753, 12.98], "DD-r²SCAN": [4.719, 4.719, 12.89], "r²SCAN": [4.759, 4.759, 12.996]}, "volume_per_atom_Å3": {"HSE06": 8.46, "DD-r²SCAN": 8.29, "r²SCAN": 8.5}, "bulk_modulus_GPa": {"HSE06": 258, "DD-r²SCAN": 277, "r²SCAN": 255}, "elastic_constants_in_HSE06_GPa": {"C11": 500, "C12": 166, "C13": 121, "C14": 21, "C24": -21, "C33": 503, "C44": 150, "C56": 21, "C66": 167}, "band_gap_eV": {"HSE06": 8.17, "DD-r²SCAN": 10.51, "r²SCAN": 7.15}, "gap_under_pressure_meV_per_GPa": {"HSE06": 51.3, "DD-r²SCAN": 50.2, "r²SCAN": 49.6, "G₀W₀": 56.8}, "dipole_to_add_per_unit_charge_for_the_conduction_band_in_HSE06_eV": [17.6, 17.6, 5.3, 0.0, 0.0, 0.0]}, "states": [{"charge": 2, "net_spin_μB": 0, "structure_in_HSE06": {"point_group_within_0.1_Å": "3", "in_words": "One Hf has 6 O at 2.01 to 2.05 Å and 3 Al at 2.88 Å, and lies 0.15 Å from a site of Al, which in the perfect crystal has 6 neighbours at a mean 1.91 Å. One C lies between the sites, with 3 O at 1.29 Å. A site of Al, which in the perfect crystal has 6 neighbours at a mean 1.91 Å, is empty, with 3 O at 1.57 Å and 3 O at 2.15 Å from its middle. The host's other largest moves are O by 0.38 Å, O by 0.38 Å and O by 0.38 Å.", "nearest_atoms_Å": ["Hf 0.00 0.00 -1.96", "C 0.00 0.00 1.42", "O -0.64 1.12 1.44", "O -0.65 -1.11 1.44", "O 1.29 -0.01 1.44", "O 0.80 -1.46 -0.83", "O -1.66 0.03 -0.83", "O 0.86 1.42 -0.83", "O -0.78 -1.59 -3.00", "O 1.77 0.12 -3.00", "O -0.99 1.47 -3.00", "Al -2.48 1.42 -1.64", "Al 2.47 1.44 -1.64", "Al 0.01 -2.86 -1.64"]}, "Bader_charges_and_volumes_in_HSE06": "Hf +2.76 e and 9.2 Å³; C +2.39 e and 2.5 Å³; the perfect host's Al +2.59 e and 3.1 Å³; the perfect host's O -1.72 e and 12.0 Å³", "elastic_dipole_eV": {"HSE06": [13.3, 13.3, 35.6, 0.0, 0.0, 0.0], "DD-r²SCAN": [14.1, 14.1, 36.9, 0.0, 0.0, 0.0], "r²SCAN": [13.0, 13.0, 35.4, 0.0, 0.0, 0.0]}, "relaxation_volume_Å3": {"HSE06": 13.2, "DD-r²SCAN": 12.9, "r²SCAN": 13.2}, "relaxation_volume_with_the_Fermi_level_at_the_conduction_band_Å3": {"HSE06": 29.7, "DD-r²SCAN": 28.9, "r²SCAN": 29.1}, "slopes_of_the_formation_energy": {"meV_per_%_of_biaxial_strain": {"(0 0 1)": {"HSE06": -95, "DD-r²SCAN": -104, "r²SCAN": -94}}, "meV_per_%_of_strain_under_uniaxial_stress": {"[1 0 0]": {"HSE06": -33, "DD-r²SCAN": -37, "r²SCAN": -33}}}}], "agreement_of_the_methods": "Each of the defect's volumes and slopes has 3 methods. Of the 4 that aren't close to zero, they agree on every sign, and their range is a median 6% of the largest size.", "series_in_HSE06": {"hydrostatic_pressure": {"volume_change_%": [-1.5, 0.0, 1.5], "pressure_GPa": [3.99, 0.0, -3.74], "band_gap_eV": [8.369, 8.17, 7.973], "charge_+2": {"change_in_formation_energy_meV": [320, 0, -319], "the_same_at_the_conduction_band_meV": [718, 0, -713], "mean_distance_from_Hf_to_its_6_nearest_O_Å": [2.026, 2.034, 2.042], "mean_distance_from_C_to_its_3_nearest_O_Å": [1.288, 1.289, 1.29]}}, "biaxial_strain_on_(0 0 1)": {"strain_%": [-2.0, -1.0, 0.0, 1.0, 2.0], "stress_GPa": [-13.01, -6.29, 0.0, 5.88, 11.37], "volume_change_per_unit_strain": 1.52, "band_gap_eV": [8.594, 8.408, 8.17, 7.843, 7.519], "rise_of_the_valence_top_beyond_its_mean_slope_meV": [222, 88, 0, -2, -6], "charge_+2": {"change_in_formation_energy_meV": [619, 266, 0, -103, -221], "the_same_at_the_conduction_band_meV": [1467, 742, 0, -757, -1523], "mean_distance_from_Hf_to_its_6_nearest_O_Å": [2.015, 2.024, 2.034, 2.043, 2.053], "mean_distance_from_C_to_its_3_nearest_O_Å": [1.285, 1.287, 1.289, 1.291, 1.292]}}, "uniaxial_stress_along_[1 0 0]": {"strain_%": [-1.0, 0.0, 1.0], "stress_GPa": [-4.3, 0.0, 4.23], "volume_change_per_unit_strain": 0.53, "band_gap_eV": [8.242, 8.17, 8.053], "rise_of_the_valence_top_beyond_its_mean_slope_meV": [40, 0, 0], "charge_+2": {"change_in_formation_energy_meV": [110, 0, -36], "the_same_at_the_conduction_band_meV": [255, 0, -270], "mean_distance_from_Hf_to_its_6_nearest_O_Å": [2.03, 2.034, 2.037], "mean_distance_from_C_to_its_3_nearest_O_Å": [1.288, 1.289, 1.289]}}}, "run_times": ["HSE06 relaxation and search for lower states of the perfect supercell, in the DFT code (190 atoms): 35 s on one H200.", "HSE06 relaxation and search for lower states, in the DFT code (190 atoms): 44 s on one H100.", "HSE06 relaxations and searches for lower states under strain of the perfect supercell, in the DFT code (190 atoms): 43 s on one H100.", "HSE06 relaxations and searches for lower states under strain of the perfect supercell, in the DFT code, 2 runs (190 atoms): 41 to 74 s each on one H200.", "HSE06 relaxations and searches for lower states under strain, in the DFT code (190 atoms): 239 s on one H100.", "DD-r²SCAN relaxation and search for lower states of the perfect supercell, in the DFT code (190 atoms): 36 s on one H200.", "DD-r²SCAN relaxation and search for lower states, in the DFT code (190 atoms): 39 s on one H100.", "r²SCAN relaxation and search for lower states of the perfect supercell, in the DFT code (190 atoms): 118 s on 8 vCPUs (AMD EPYC).", "r²SCAN relaxation and search for lower states, in the DFT code (190 atoms): 256 s on 8 vCPUs (AMD EPYC 9755)."]}